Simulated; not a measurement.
{"title": "The binding of F–O pairs in CuAl₂", "host": {"structure": "the θ phase", "space_group": "I4/mcm (140)", "sites_in_the_supercell": 96, "its_shortest_side_Å": 12.0}, "method": "Plane-wave PAW DFT in VASP 6.6.1, at 0 K and with no zero-point energy, in one periodic supercell of the ideal crystal. The learned potential PET-MAD proposed starts, and r²SCAN relaxed them. PBEsol and RPBE are single points on those structures, scaled to each one's own volume, and might themselves prefer others. All three share r²SCAN's corrections for a denser k-mesh and for elastic images. Relaxations were at a fixed lattice, at 420 eV on a 2×2×2 shifted mesh. The pairs' began shaken, and any symmetry that they nearly ended with was then made exact. The guests' values are from final single points at 500 eV, on a 4×4×4 shifted mesh, with Gaussian smearing of 0.2 eV extrapolated to none. The denser mesh is 6×6×6 shifted, with r²SCAN's density held, so VASP warns of its stress and forces, which aren't used. The ratios of the host's axes are r²SCAN's in our DFT code, another code. The potential relaxed 34 placings of the pair, and r²SCAN 3 of those: the nearest few, and the potential's lowest. So a lower form, or a bound one further apart, can have been missed. Sites are compared without the correction for images, in the limit where the host is rich in Al, and another composition can favour another site. No run with a guest had spin.", "definitions": "A binding energy is the total energy of the two lone guests' cells, less that of the pair's cell and the perfect one, so it's positive where they attract. It's corrected for each cell's elastic energy with its periodic images, by point dipoles in an anisotropic continuum, from r²SCAN's stresses and stiffness in all three methods. Each guest is on the site that r²SCAN found lowest for it alone, of those listed as tried, and may shift in a pair. Only the lowest place of each sort is given, and another, such as a second kind of void, can lie within 0.03 eV. The host lacks only the atoms that the guests replace. No further vacancy, antisite or third guest takes part, and nothing precipitates, though any of those may lie far lower. Spins are collinear, with no spin–orbit coupling. A relaxation volume is that by which the free crystal would swell, and a moment is that in the atom's own sphere. A guest's neighbours are the host's atoms up to 0.35 Å beyond its nearest. A lone guest's offset of under 0.1 Å from its site may only be left from a shaken start.", "lab_check": "Pairs in compounds haven't been checked against measurements.", "known_errors": "The cell's size is probably the largest error. Going from 108 to 256 atoms moved r²SCAN's binding energy of the closest pair by 0.004 eV (2%) for Al–Al in Cu and 0.005 (10%) for Cu–Cu in Al, but by 0.08 (48%) for Ti–O in Al, whose greatest fell by 0.06 (60%). So one of under about 0.1 eV may be the cell's, even where the methods agree. Relaxing at the coarser settings can leave 0.02 eV, which is 20% of a weak binding of 0.1 eV. In five cases, denser meshes moved r²SCAN's by up to 0.024 eV (at most 14% of a case's largest), and the other two methods', with the shared correction, by up to 0.04 (at most 42%). In two, a higher cutoff with harder datasets moved them by up to 0.008 eV (5%). Those tests moved a lone guest's relaxation volume by up to 1.3 Å³ (20%). A harder search with the same potential, from another seed, found no lower pair in 6 of 6 cases. All these tests were in Al or Cu, but for one of the self-consistent mesh in Mo. Halving the smearing moves a binding energy by 0.005 eV on average (5% of a weak one), and by up to 0.025. No second code has repeated these values.", "host's_volume_per_atom_Å³": {"r²SCAN": 14.35, "PBEsol": 14.46, "RPBE": 15.27}, "lone_guests_in_r²SCAN": {"F": {"site": "between the sites", "other_sites_tried_eV_above_it": {"off-centre in a vacancy of Al": 0.65, "off-centre in a vacancy of Cu": 0.92}, "neighbours_Å": "2 Al at 1.77", "Bader_charge": -1.02, "relaxation_volume_Å³": 11.6, "principal_elastic_dipoles_eV": [4.2, 6.1, 14.2]}, "O": {"site": "between the sites", "other_sites_tried_eV_above_it": {"off-centre in a vacancy of Al": 1.06, "between the sites, 2.9 Å from a vacancy of Cu": 0.55}, "neighbours_Å": "4 Al at 1.92", "Bader_charge": -1.82, "relaxation_volume_Å³": 5.4, "principal_elastic_dipoles_eV": [0.9, 5.5, 5.5]}}, "pairs": [{"distance_Å": 2.94, "binding_energy_eV": {"r²SCAN": 0.326, "PBEsol": 0.288, "RPBE": 0.275}, "of_which_the_corrections_eV": {"for_images": -0.003, "to_the_densest_mesh": 0.022}, "r²SCAN": {"shared_neighbours": 0, "change_in_relaxation_volume_Å³": -1.9, "host's_largest_move_Å": 0.37, "F": {"neighbours_Å": "2 Al at 1.83", "Bader_charge": -1.02}, "O": {"neighbours_Å": "2 Al at 1.93, 2 Al at 1.94", "Bader_charge": -1.81}}}, {"distance_Å": 4.47, "binding_energy_eV": {"r²SCAN": 0.01, "PBEsol": 0.032, "RPBE": 0.021}, "of_which_the_corrections_eV": {"for_images": 0.01, "to_the_densest_mesh": 0.012}, "r²SCAN": {"shared_neighbours": 0, "change_in_relaxation_volume_Å³": 0.2, "host's_largest_move_Å": 0.43, "F": {"neighbours_Å": "2 Al at 1.78", "Bader_charge": -1.02}, "O": {"neighbours_Å": "1 Al at 1.90, 3 Al at 1.92", "Bader_charge": -1.83}}}], "greatest_binding_energy_of_these_eV": {"r²SCAN": 0.326, "PBEsol": 0.288, "RPBE": 0.275}, "the_methods'_agreement": {"the_closest_form": "attracts in r²SCAN, PBEsol and RPBE", "each_method's_lowest_form": "attracts in r²SCAN, PBEsol and RPBE", "methods_that_prefer_another_form_than_r²SCAN's_by_over_0.02_eV": "none"}, "pairing_constant": {"about": "The number of pairs over the product of the lone guests' numbers, all three counted per host atom, in a dilute solution at equilibrium. It's summed over the listed forms that bind, each by its number of orientations, and has no vibrational or magnetic entropy, so it's good only to an order of magnitude at best. It's less sure where a lone guest rattles on its site, as F does in Cu, whose 24 orientations could as well count as one. The guests may not move fast enough to reach it.", "log10_at_100_°C": {"r²SCAN": 5.2, "PBEsol": 4.7, "RPBE": 4.5}, "log10_at_400_°C": {"r²SCAN": 3.2, "PBEsol": 2.9, "RPBE": 2.8}}, "atoms_near_r²SCAN's_lowest_pair_Å": "F 0.00 0.00 0.00; O 0.00 0.00 -2.94; Al 1.21 1.21 0.64; Al -1.21 -1.21 0.64; Al 1.09 1.09 -4.10; Al -1.09 -1.09 -4.10; Al 1.17 -1.17 -1.94; Al -1.17 1.17 -1.94; Al 2.10 -2.10 0.62; Al -2.10 2.10 0.62; Cu 3.00 -0.01 -0.60; Cu 0.01 -3.00 -0.60; Cu -0.01 3.00 -0.60; Cu -3.00 0.01 -0.60; Cu 3.09 0.00 -2.99; Cu 0.00 -3.09 -2.99; Cu 0.00 3.09 -2.99; Cu -3.09 0.00 -2.99; Al 2.14 2.14 -1.77; Al -2.14 -2.14 -1.77; Al 2.15 -2.15 -4.27; Al -2.15 2.15 -4.27; Al 0.96 -0.96 3.05; Al -0.96 0.96 3.05", "doubts": ["Some of these results are doubtful; see the notes after them."], "notes_on_the_results": {"doubts": ["Some of the density's maxima lie between the atoms, and their electrons count in no Bader charge."]}, "run_times": ["a reference's energy against its size, by r²SCAN in VASP, 3 runs (4 to 6 atoms): 88 to 1,612 s each on 32 vCPUs (AMD EPYC).", "a reference's energy against its size, by PBEsol in VASP (6 atoms): 805 s on 32 vCPUs (AMD EPYC).", "a reference's energy against its size, by RPBE in VASP (6 atoms): 822 s on 32 vCPUs (AMD EPYC).", "a relaxation by r²SCAN at the quick settings, in VASP, 20 runs (96 to 98 atoms): 474 to 8,169 s each on 32 vCPUs (AMD EPYC, Intel Xeon).", "the strained host, for its stiffness, by r²SCAN in VASP, 6 runs (6 atoms): 891 to 1,284 s each on 32 vCPUs (AMD EPYC).", "tests of the perfect cell for a distortion and a moment, by r²SCAN in VASP (96 atoms): 3,405 s on 32 vCPUs (Intel Xeon).", "a single point by r²SCAN at the final settings, and on a denser mesh with its density held, in VASP, 10 runs (96 to 98 atoms): 1,790 to 12,758 s each on 32 vCPUs (AMD EPYC, Intel Xeon).", "a search with the learned potential PET-MAD, 13 runs: 41 to 218 s each on 8 vCPUs (AMD EPYC, Intel Xeon).", "a single point by PBEsol at the final settings, in VASP, 5 runs (96 to 98 atoms): 481 to 1,470 s each on 32 vCPUs (AMD EPYC, Intel Xeon).", "a single point by RPBE at the final settings, in VASP, 5 runs (96 to 98 atoms): 646 to 1,746 s each on 32 vCPUs (AMD EPYC, Intel Xeon)."]}